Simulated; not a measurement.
{"what": "Reduction of Ge(IV) with 2 × chloride, at a net charge of −2, to Ge(II), with a proton for each electron", "ligand": {"name": "chloride", "as_a_neutral_molecule": "HCl", "SMILES_without_its_movable_protons,_and_with_its_donors_numbered": "[Cl-:1]"}, "about": "An equilibrium in water at 25 °C and infinite dilution, of the sort that decides what wet etches, cleans and polishes dissolve and keep in solution. A complex here has one central atom, and is given in its lowest form found, with whatever number of bound waters that has. Ions and ligands are crossed to fill series, so many of these species would really precipitate, polymerise or react further, or form too slowly to be seen, and none of that is considered.", "series": ["Reduction of M(IV) with 2 × chloride, at a net charge of −2, to M(II), with a proton for each electron", "Reduction of Ge(IV) with 2 × L, at a net charge of −2, to Ge(II), with a proton for each electron", "Reduction of Ge(IV) with n × chloride, at a net charge of −2, to Ge(II), with a proton for each electron", "Reduction of Ge(IV) with 2 × chloride, at a net charge of q, to Ge(II), with a proton for each electron"], "method": "The learned potential OrbMol-v2, with a cheap continuum and corrections from DFT, searched the number of bound waters, the donors, the protons' places, the shape and the conformation. The lowest forms were then relaxed in B3LYP-D4 by PySCF, in C-PCM water with SMD's radii, with def2-SVP on H to F, def2-TZVP on heavier atoms (less the main groups' f functions), and diffuse functions on N, chalcogens and halogens.", "no_result": "No stable form of Ge(IV) with 2 × chloride, at a net charge of −2, was found. As DFT relaxed it: in 6 attempts, a ligand came off the centre. That doesn't show that there is none.", "run_times": ["a search by a learned potential (OrbMol-v2, with a cheap continuum), with single points by B3LYP-D4 in C-PCM water in PySCF, 2 runs (3 to 11 atoms): 18 to 80 s each on 8 vCPUs (AMD EPYC).", "relaxation of the likeliest forms by B3LYP-D4 in C-PCM water, in PySCF (11 atoms): 158 s on 8 vCPUs (AMD EPYC).", "a search by a learned potential (OrbMol-v2, with a cheap continuum), with single points and forces by B3LYP-D4 in C-PCM water in PySCF, 2 runs (7 to 11 atoms): 57 to 113 s each on 8 vCPUs (AMD EPYC).", "relaxation of the likeliest forms by B3LYP-D4 in C-PCM water, in PySCF, 2 runs (3 to 7 atoms): 17 to 107 s each on 4 vCPUs (AMD EPYC, Intel Xeon).", "vibrations by B3LYP-D4 in C-PCM water, in PySCF, 3 runs (2 to 7 atoms): 5 to 82 s each on 4 vCPUs (AMD EPYC, Intel Xeon).", "def2-TZVPD single points in PySCF, in four functionals in SMD water, and in ωB97M-V also in C-PCM and a vacuum, 3 runs (2 to 7 atoms): 5 to 89 s each on 4 vCPUs (AMD EPYC).", "a search of outer waters by a learned potential (OrbMol-v2, with a cheap continuum) (43 atoms): 638 s on 32 vCPUs (AMD EPYC).", "relaxation with outer waters by B3LYP-D4 in C-PCM water, in PySCF (43 atoms): 438 s on 16 vCPUs (Intel Xeon).", "relaxation by B3LYP-D4 in C-PCM water, in PySCF (2 atoms): 17 s on 4 vCPUs (AMD EPYC)."]}